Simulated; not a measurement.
{"film": "amorphous In–Ga–Zn oxide (In:Ga:Zn = 4:1:1)", "defect": "one added O", "series": "Added O atoms in amorphous In–Ga–Zn oxide (In:Ga:Zn = 4:1:1), from site to site", "method": "Plane-wave PAW DFT in our DFT code, at the one k-point (¼, ¼, ¼) and at the film's own fixed lattice. r²SCAN found the structures, with the middle of a smooth cutoff at 330 eV in the searches and then at 540 eV. HSE06, DD-PBE0 and HISS are single points at those structures, at 510 eV. DD-PBE0 has 1/ε∞ = 0.257 of exact exchange, by the film's calculated ε∞, and HISS is a double range-separated hybrid. An even number of electrons was relaxed without spin, and then tested for a lower magnetic state in r²SCAN, but in the hybrids only at a peroxide's saddles with a narrow gap. \"HSE06, relaxed\" is no single point, but has each structure converged again in HSE06. At each charge DFT relaxed starting structures about the site. Where a first round of those gave a form of the wanted sort, with an even number of electrons, a learned potential proposed more. The lowest form of that sort was taken, which needn't be the lowest in the cell. Where hops were searched, it then settled, step by step, into any lower minimum that it reaches with its charge kept, either over less than 0.2 eV or, if that minimum is no hop away, by a way no higher than its lowest hop. The film wasn't annealed about it. At −2 the added O is an oxide ion like the rest, and is taken to be the one that is left over when all O are matched to the perfect film's sites by the least movement. At 0 two O are bonded, as a peroxide. The first starts lay within about 3.5 Å of the chosen O, and were followed wherever they relaxed to. The charge −1, which has one hole within 4.2 Å of the added O, was searched from their forms. A single hole counts as trapped if two atoms have at least 0.45 of its spin in r²SCAN, by Hirshfeld's moments. r²SCAN tends to spread a hole, and to distort the film too little about it. It may find none where a hybrid would, and the hybrids' single points may bind one too weakly. That, or a missed form, would make the correlation energy U too low. So a hole was also relaxed in HSE06 directly, with the metals pushed back from one O near the defect, and the spin set there. It began from r²SCAN's lowest minimum, or from the form with no hole, and r²SCAN's starts may include its result. In \"HSE06, relaxed\", levels and comparisons between sites take the lower of the two forms, unless that hole went over 4.2 Å away. Where it's over 0.1 eV the lower, those comparisons leave out the other methods' values that involve this charge, as a film's means always do. They leave out those values in every method where HSE06's hole didn't stay at the defect, and r²SCAN's lies over 0.2 eV above one that spread or went elsewhere. A hop moves the defect by over 1.5 Å, or changes which anions are bonded to each other. It keeps its charge all the way, and in r²SCAN has a barrier back of at least 0.15 eV. Ways on which the charge leaves for a band weren't aimed at, and don't count. An oxide ion often moves by pushing on the next, so any O within 3 Å of it may make that move. But where the spare's own place moves no more than 1.5 Å, it's called a rearrangement, and isn't ranked among the ion's hops. A peroxide's paths were searched without spin, so a lower one on which its two holes part would be missed. A hop's barrier is r²SCAN's highest saddle over the start, with no zero-point energy or correction for images. Where it has several, those within 0.1 eV of that one were tested too, and some lower ones, as where its prefactor is large. So was every saddle at which a peroxide's bond is over 1.6 Å long, or shared with a third O, as the hybrids raise those. Its rate adds the waiting time over any of them that lengthens the wait by a quarter or more in some method. An untested one may still be the slowest. A rate is along that one way, and counts no time in any minimum but the start. A hop's end may fall further. A single hop may be undone, so these aren't the activation energies of diffusion. Climbing-image nudged elastic bands (NEBs) ran towards the likeliest neighbouring minima. A saddle was sought at each hump, and any that converged was relaxed down both sides, until saddles, or NEBs with no hump, joined the two ends, or a few rounds had run. The lowest hops found are given, with each sort of end in turn. Rates are from harmonic transition-state theory with quantum modes and no thermal expansion, times Skodje and Truhlar's tunnelling factor for a parabolic barrier. A prefactor is one saddle's rate divided by exp(−barrier/kT), so it includes the zero-point energy, which the barrier leaves out. Every method's rate has r²SCAN's prefactor, in which any other mode within 15 cm⁻¹ of zero counts as 15. The modes are the whole cell's, at the lower cutoff. Structures and charges are r²SCAN's. A way that was still unjoined after a few rounds of NEBs was dropped, unless those put it under every joined hop, in which case more were run. In, Ga and Zn count as bonded to O, F or N within 2.65, 2.35 and 2.5 Å, and to Cl within 0.35 more. Two anions are bonded within 2.1 Å, or 2.3 with Cl. A metal's count of O leaves out an added O₂. Its bond to O is broken or made if it passes that length by 0.15 Å on both sides.", "film's_making": "The film is modelled by 7 cubic, periodic and stoichiometric cells of 174 atoms, with no surface and no hydrogen of their own. A learned potential cooled each from a melt, at 10 K/ps from 1,900 to 700 K, at no pressure. 1 more of this film's cells was dropped for beginning to crystallise. r²SCAN relaxed the cells to zero pressure, though a cube keeps a shear stress of about 1 GPa, and aged them: it put a vacancy (neutral, and +2) or a proton at each O, or a hydride beside each metal atom, relaxed, undid that and relaxed again, and kept any form that was over 0.04 eV lower with no O–O or metal–metal bond. A wider search can still find lower ones. A sputtered or ALD film isn't made so, and its structure may differ.", "known_errors": "At 14 sites of seven such defects in two compositions, r²SCAN's search was repeated with about twice the starts and paths. Two, of F and Cl in an O's place, found lower starts and hadn't ended. Of the others' 14 lowest barriers, eight stayed within 0.05 eV, and six fell, by 3 to 23%, so a lower hop is often missed. Converged again in cells four times as large, in r²SCAN at the lower cutoff, 13 barriers moved by 0.06 eV (root mean square; 4% of their mean), and one of them by about 20%. Another, which moves 26 atoms, didn't converge there. At the same structures, 94 r²SCAN barriers, none of them O₂'s, differed in VASP by 0.05 eV (root mean square; 4% of their mean), and the oxide ion's by 9%. Against the RPA at the same structures, 131 barriers of F, Cl, N₂ and the oxide ion differed by 8% in r²SCAN, 4% in HSE06, 5% in DD-PBE0 and 14% in HISS (root mean squares, over their mean of 1.3 eV). But 31 of a peroxide were on average 5% under the RPA's in r²SCAN, and 28% over it in HSE06, 33% in DD-PBE0 and 55% in HISS. These defects' prefactors weren't tested, and nor was the harmonic approximation.", "lab_check": "We know of no measured barrier or rate that is surely this defect's, so these values are unchecked.", "cell": {"atoms": "In48 Ga12 Zn12 O102", "side_Å": 13.17, "film's_density_g/cm³": 6.37}, "site": "cell 5, site 151, an O that was chosen at random, apart from its cell's others", "charges": [{"charge": "−2", "start": {"it_is": "an oxide ion", "its_anions": [{"atom": "O", "its_metals_(and_how_many_O_each_has)": "In at 2.07 Å (5 O), Ga at 2.08 Å (5 O), In at 2.15 Å (5 O), In at 2.30 Å (6 O)", "Bader_charge_e": -1.28}]}, "other_charges'_lowest_forms,_with_electrons_at_the_conduction_edge": {"0": {"away_Å": 6.7, "over_this_start,_with_that_move_but_no_barrier_eV": {"r²SCAN": 1.41, "HSE06": 1.79, "DD-PBE0": 2.47, "HISS": 2.9, "HSE06, relaxed": 1.85}}, "−1": {"away_Å": 5.9, "over_this_start,_with_that_move_but_no_barrier_eV": {"r²SCAN": 0.72, "HSE06": 1.03, "DD-PBE0": 1.37, "HISS": 1.56, "HSE06, relaxed": 1.02}}}, "search": "89 relaxations at neighbouring places, 53 NEBs and 54 saddles, some of which may be the same", "hops": [{"hop": "the spare oxide ion moves on", "the_spare's_place_moves,_whichever_O_takes_it,_by_Å": 4.44, "saddles_on_the_way": 5, "film's_change": {"furthest_move": "O by 2.07 Å", "move_over_0.5_Å": "10 O, 1 In and 1 Zn", "bonds_broken": "7 In–O, 1 Ga–O and 1 Zn–O", "bonds_made": "5 In–O, 2 Ga–O and 3 Zn–O"}, "saddle": {"its_unstable_mode_moves_most": "O", "moving_O's_metals": "In at 2.04 Å (6 O), In at 2.06 Å (5 O), In at 2.07 Å (5 O)", "atoms_within_3.5_Å_of_the_moving_O_xyz": "O 0.00 0.00 0.00; In 0.87 0.63 -1.74; In -1.55 -1.26 0.50; In 0.83 1.42 1.27; O 0.02 2.47 -0.46; Ga -1.77 1.88 -0.47; O -2.63 0.58 0.43; O -0.24 -2.71 -0.50; O 2.06 -0.10 1.85; O -0.25 -0.73 -2.88; O 2.69 -0.37 -1.53; O -1.37 -1.62 2.51; O -0.52 1.81 2.75; Ga -1.29 -2.19 -2.26; Ga 1.39 -3.12 0.19", "imaginary_wavenumber_cm⁻¹": 61}, "end": {"it_is": "an oxide ion", "its_anions": [{"atom": "O", "its_metals_(and_how_many_O_each_has)": "Ga at 1.85 Å (5 O), Zn at 1.91 Å (4 O), In at 2.13 Å (5 O)", "Bader_charge_e": -1.31}]}, "end_over_the_start_eV": {"r²SCAN": 0.53, "HSE06": 0.51, "DD-PBE0": 0.52, "HISS": 0.63}, "barrier_eV": {"r²SCAN": 0.91, "HSE06": 0.92, "DD-PBE0": 0.93, "HISS": 1.0}, "barrier's_range_across_methods": {"eV": 0.09, "percent_of_their_mean": 9}, "zero-point_change_eV": -0.01, "rates": {"100 °C": {"prefactor_THz": 8.1, "log10_of_the_rate_per_second": {"r²SCAN": 0.6, "HSE06": 0.5, "DD-PBE0": 0.4, "HISS": -0.6}, "range_in_decades": 1.2}, "250 °C": {"prefactor_THz": 7.8, "log10_of_the_rate_per_second": {"r²SCAN": 4.1, "HSE06": 4.1, "DD-PBE0": 4.0, "HISS": 3.3}, "range_in_decades": 0.9}, "400 °C": {"prefactor_THz": 7.7, "log10_of_the_rate_per_second": {"r²SCAN": 6.1, "HSE06": 6.0, "DD-PBE0": 6.0, "HISS": 5.4}, "range_in_decades": 0.7}}, "notes": ["At the saddle, relaxing in HSE06 led to another structure, with a move of 0.6 Å, so that has no value.", "At the end, relaxing in HSE06 led to another structure, with a move of 0.6 Å, so that has no value.", "Much of the cell rearranges on the way, so its barrier and prefactor may depend strongly on the cell's size."]}, {"hop": "the spare oxide ion moves on", "the_spare's_place_moves,_whichever_O_takes_it,_by_Å": 3.93, "saddles_on_the_way": 1, "film's_change": {"furthest_move": "O by 1.97 Å", "move_over_0.5_Å": "9 O, 2 In and 1 Ga", "bonds_broken": "5 In–O and 1 Ga–O", "bonds_made": "4 In–O, 2 Ga–O and 1 Zn–O"}, "saddle": {"its_unstable_mode_moves_most": "O", "moving_O's_metals": "In at 2.07 Å (5 O), In at 2.11 Å (6 O), In at 2.62 Å (5 O)", "atoms_within_3.5_Å_of_the_moving_O_xyz": "O 0.00 0.00 0.00; In -1.70 -1.04 0.57; In 0.22 2.10 0.04; Ga 1.34 0.36 2.13; In 0.89 -0.35 -2.43; O 0.19 1.64 -2.15; O 2.21 1.50 0.90; O 2.19 -1.35 1.48; O -2.53 0.52 1.81; In -1.92 1.05 -2.29; O 0.17 1.94 2.50; O -0.75 -2.76 1.39; O -3.06 -0.18 -0.94; O 2.69 -0.92 -1.56; O -1.96 2.50 -0.66; O 0.20 -0.64 3.32; O -1.03 -0.54 -3.25", "imaginary_wavenumber_cm⁻¹": 104}, "end": {"it_is": "an oxide ion", "its_anions": [{"atom": "O", "its_metals_(and_how_many_O_each_has)": "Ga at 1.94 Å (5 O), In at 2.10 Å (6 O), In at 2.14 Å (5 O)", "Bader_charge_e": -1.31}]}, "end_over_the_start_eV": {"r²SCAN": 0.71, "HSE06": 0.88, "DD-PBE0": 0.89, "HISS": 1.17, "HSE06, relaxed": 0.86}, "barrier_eV": {"r²SCAN": 0.98, "HSE06": 1.23, "DD-PBE0": 1.25, "HISS": 1.62, "HSE06, relaxed": 1.17}, "barrier's_range_across_methods": {"eV": 0.64, "percent_of_their_mean": 52}, "zero-point_change_eV": -0.12, "rates": {"100 °C": {"prefactor_THz": 2400.0, "log10_of_the_rate_per_second": {"r²SCAN": 2.2, "HSE06": -1.2, "DD-PBE0": -1.5, "HISS": -6.5, "HSE06, relaxed": -0.4}, "range_in_decades": 8.7}, "250 °C": {"prefactor_THz": 1300.0, "log10_of_the_rate_per_second": {"r²SCAN": 5.7, "HSE06": 3.3, "DD-PBE0": 3.1, "HISS": -0.5, "HSE06, relaxed": 3.9}, "range_in_decades": 6.2}, "400 °C": {"prefactor_THz": 1100.0, "log10_of_the_rate_per_second": {"r²SCAN": 7.7, "HSE06": 5.8, "DD-PBE0": 5.7, "HISS": 2.9, "HSE06, relaxed": 6.3}, "range_in_decades": 4.8}}, "notes": ["Its prefactor is unusually large, as the modes are much softer at the saddle. The harmonic rate may be too high."]}], "barriers_of_the_other_hops_that_were_found,_in_r²SCAN_at_the_lower_cutoff_eV": [1.41, 1.49, 1.51, 1.63, 1.65, 1.73, 2.09, 2.25, 2.69], "notes": ["The search also has a saddle that r²SCAN converged from a structure to which HSE06 had carried a higher one.", "While its hops were searched, it settled 0.27 eV under the first search's lowest form, in r²SCAN, and they start from there.", "In r²SCAN, another charge's lowest form lies under the top of every hop that was found, so it may sooner change its charge. Doing so in place may take more."]}, {"charge": "0", "start": {"it_is": "a peroxide ion", "bonds": ["O–O at 1.491 Å"], "its_anions": [{"atom": "O", "its_metals_(and_how_many_O_each_has)": "Ga at 1.94 Å (4 O), Zn at 2.11 Å (5 O), In at 2.47 Å (6 O)", "Bader_charge_e": -0.74}, {"atom": "O", "its_metals_(and_how_many_O_each_has)": "In at 2.25 Å (6 O), In at 2.29 Å (6 O)", "Bader_charge_e": -0.67}]}, "other_charges'_lowest_forms,_with_electrons_at_the_conduction_edge": {"−1": {"away_Å": 1.2, "over_this_start,_with_that_move_but_no_barrier_eV": {"r²SCAN": -0.7, "HSE06": -0.76, "DD-PBE0": -1.1, "HISS": -1.34, "HSE06, relaxed": -0.83}}, "−2": {"away_Å": 6.7, "over_this_start,_with_that_move_but_no_barrier_eV": {"r²SCAN": -1.41, "HSE06": -1.79, "DD-PBE0": -2.47, "HISS": -2.9, "HSE06, relaxed": -1.85}}}, "search": "36 relaxations at neighbouring places, 10 NEBs and 10 saddles, some of which may be the same", "hops": [{"hop": "the O–O bond passes to another pair of O", "saddles_on_the_way": 1, "film's_change": {"furthest_move": "O by 0.97 Å", "move_over_0.5_Å": "3 O"}, "saddle": {"its_unstable_mode_moves_most": "O", "bonds": ["O–O at 2.071 Å"], "its_anions": [{"atom": "O", "its_metals_(and_how_many_O_each_has)": "Ga at 1.96 Å (5 O), In at 2.06 Å (5 O), In at 2.20 Å (6 O)", "Bader_charge_e": -1.01, "spin": 0.34}, {"atom": "O", "its_metals_(and_how_many_O_each_has)": "In at 2.18 Å (6 O), In at 2.35 Å (6 O)", "Bader_charge_e": -0.68}], "moving_O's_metals": "In at 2.18 Å (6 O), In at 2.35 Å (6 O)", "atoms_within_3.5_Å_of_the_moving_O_xyz": "O 0.00 0.00 0.00; O -0.54 1.11 -1.66; O 0.42 -2.05 0.29; In 1.58 1.07 -1.06; In -0.68 0.90 2.06; O 0.96 -0.85 -2.30; O -2.18 -1.12 -1.17; Ga -1.39 -2.36 -0.08; Ga -0.96 -0.60 -2.52; O -2.23 1.69 0.64; O 0.21 -0.82 2.94; In -1.19 2.89 -0.82; O 0.96 2.32 2.20; O 1.00 3.14 -0.67; Zn -3.34 0.33 -0.41; In 1.97 -2.50 -1.23; Zn 1.09 -2.50 2.08", "imaginary_wavenumber_cm⁻¹": 335}, "end": {"it_is": "a peroxide ion", "bonds": ["O–O at 1.524 Å"], "its_anions": [{"atom": "O", "its_metals_(and_how_many_O_each_has)": "Ga at 2.05 Å (5 O), In at 2.10 Å (5 O), In at 2.41 Å (6 O)", "Bader_charge_e": -0.75}, {"atom": "O", "its_metals_(and_how_many_O_each_has)": "In at 2.09 Å (6 O), In at 2.33 Å (6 O)", "Bader_charge_e": -0.67}]}, "end_over_the_start_eV": {"r²SCAN": 0.25, "HSE06": 0.22, "DD-PBE0": 0.21, "HISS": 0.16, "HSE06, relaxed": 0.21}, "barrier_eV": {"r²SCAN": 1.09, "HSE06": 1.5, "DD-PBE0": 1.52, "HISS": 1.78}, "barrier's_range_across_methods": {"eV": 0.69, "percent_of_their_mean": 47}, "zero-point_change_eV": -0.04, "rates": {"100 °C": {"prefactor_THz": 18.0, "log10_of_the_rate_per_second": {"r²SCAN": -1.5, "HSE06": -7.1, "DD-PBE0": -7.3, "HISS": -10.8}, "range_in_decades": 9.4}, "250 °C": {"prefactor_THz": 14.0, "log10_of_the_rate_per_second": {"r²SCAN": 2.7, "HSE06": -1.3, "DD-PBE0": -1.5, "HISS": -4.0}, "range_in_decades": 6.7}, "400 °C": {"prefactor_THz": 13.0, "log10_of_the_rate_per_second": {"r²SCAN": 5.0, "HSE06": 1.9, "DD-PBE0": 1.7, "HISS": -0.2}, "range_in_decades": 5.2}}, "notes": ["At the saddle, in r²SCAN, HSE06, DD-PBE0 and HISS, it's at least partly spin-polarised, though the structure was found without spin.", "At the saddle, a run in relaxed HSE06 failed."]}], "barriers_of_the_other_hops_that_were_found,_in_r²SCAN_at_the_lower_cutoff_eV": [1.29, 1.29], "notes": ["r²SCAN's search found a way at about 1.12 eV on which its charge or spin doesn't stay in place, and which isn't counted.", "r²SCAN's search also met a minimum 0.15 eV under the start, with the defect 3.1 Å away and 2 of the atoms moved by over 0.5 Å.", "In r²SCAN, HSE06, DD-PBE0, HISS and relaxed HSE06, another charge's lowest form lies under the top of every hop that was found, so it may sooner change its charge in a film that has free electrons. Doing so in place may take more."]}], "note_on_the_runs": "A run of rough relaxations has up to four, with the time of all and the steps of the longest.", "run_times": ["rough r²SCAN relaxations of a search, in our DFT code, 34 runs (175 atoms): 313 to 3,119 s each on 4 vCPUs (AMD EPYC, AMD EPYC 9755, Intel Xeon).", "rough r²SCAN bands, with their saddles and descents, in our DFT code, 63 runs (175 atoms): 206 to 7,003 s each on 4 vCPUs (AMD EPYC, AMD EPYC 9755, Intel Xeon).", "r²SCAN saddle search and single point, in our DFT code, 4 runs (175 atoms): 376 to 1,134 s each on 8 vCPUs (Intel Xeon).", "HSE06 saddle search and single point, in our DFT code (175 atoms): 1,784 s on 16 vCPUs (AMD EPYC).", "a rough r²SCAN saddle and its descents, in our DFT code (175 atoms): 1,083 s on 4 vCPUs (Intel Xeon).", "single points in HSE06, DD-PBE0, HISS, with the search for lower states, in our DFT code, 6 runs (175 atoms): 40 to 120 s each on one H100.", "HSE06 saddle search and single point, in our DFT code, 2 runs (175 atoms): 46 to 58 s each on one H100.", "r²SCAN relaxation and single point, in our DFT code, 3 runs (175 atoms): 308 to 802 s each on 8 vCPUs (AMD EPYC 9755, Intel Xeon).", "HSE06 relaxation and single point, in our DFT code, 3 runs (175 atoms): 24 to 27 s each on one H100.", "the whole cell's rough r²SCAN force constants, by finite differences, in our DFT code, 4 runs (175 atoms): 177 to 232 s each on one H100.", "the whole cell's rough r²SCAN force constants, by finite differences, in our DFT code, 2 runs (175 atoms): 13,155 to 15,097 s each on 4 vCPUs (AMD EPYC, Intel Xeon).", "single points in r²SCAN, HSE06, DD-PBE0, HISS, with the search for lower states, in our DFT code, 2 runs (175 atoms): 42 to 71 s each on one H100."]}